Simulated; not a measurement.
{"series": "On Co(0001) with an adatom, one Co atom takes 2 of an anionic ligand", "what_changes": "the ligand", "about": "These values are gathered from the members' own records, and the series may have further members that aren't given here. A pair of members is compared in the methods that have both. The methods disagree on it if two put it in opposite orders, each by more than any stated margin, and it's otherwise too close to tell if one is within that margin. Signs are counted likewise. A percentage is null where the mean size is within the margin. Agreement between methods doesn't show that they're right.", "quantities": [{"quantity": "the energy to take up the last ligand from its acid, in eV", "methods_and_checks": ["A model of a step in thermal atomic layer etching. Materials and reagents are varied systematically, so this pair needn't be a known or workable etch. Each value is the energy of its equation's right side less the left, so a large positive one is a very unfavourable step. What isn't in square brackets is a gas. Each gas is the one written molecule, though some would condense or form dimers, as those of Al and Ga do strongly. Plane-wave PAW DFT, with no zero-point terms. Learned potentials proposed the structures, r²SCAN+rVV10 converged them, and any other method is a single point on those. RPBE has no dispersion term, so can put a state that dispersion binds, as it does a large adsorbed molecule, far too high. This sort of step hasn't been checked against measurements on surfaces."], "members": [{"member": "CH₃COO", "note": "[Co with 1 CH₃COO] + CH₃COOH → [Co with 2 CH₃COO] + 0.5 H₂.", "r²SCAN+rVV10": -1.66, "rev-vdW-DF2": -1.12, "RPBE": -0.19}, {"member": "HCOO", "note": "[Co with 1 HCOO] + HCOOH → [Co with 2 HCOO] + 0.5 H₂. By a learned potential, the surface with 2 HCOO on its Co atom is metastable by about 1.9 eV.", "r²SCAN+rVV10": -1.5, "rev-vdW-DF2": -1.02, "RPBE": -0.14}, {"member": "Me₂amd", "note": "[Co with 1 Me₂amd] + H(Me₂amd) → [Co with 2 Me₂amd] + 0.5 H₂. Me₂amd is N,N'-dimethylacetamidinate. By a learned potential, the surface with 2 Me₂amd on its Co atom is metastable by about 0.6 eV.", "r²SCAN+rVV10": -1.82, "rev-vdW-DF2": -1.76, "RPBE": -0.24}, {"member": "acac", "note": "[Co with 1 acac] + Hacac → [Co with 2 acac] + 0.5 H₂. A ligand's carbon atoms bond to the terrace. The surface has reduced one acac or more, by their Bader charges. acac is acetylacetonate. By a learned potential, the surface with 2 acac on its Co atom is metastable by about 0.9 eV. Its own record lists a doubt.", "r²SCAN+rVV10": -1.94, "rev-vdW-DF2": -1.35, "RPBE": 1.84}, {"member": "hfac", "note": "[Co with 1 hfac] + Hhfac → [Co with 2 hfac] + 0.5 H₂. A ligand's carbon atoms bond to the terrace. The surface has reduced one hfac or more, by their Bader charges. hfac is hexafluoroacetylacetonate. By a learned potential, the surface with 1 hfac on its Co atom is metastable by about 0.5 eV. Its own record lists a doubt.", "r²SCAN+rVV10": -2.72, "rev-vdW-DF2": -2.0, "RPBE": 0.53}, {"member": "tfac", "note": "[Co with 1 tfac] + Htfac → [Co with 2 tfac] + 0.5 H₂. A ligand's carbon atoms bond to the terrace. The surface has reduced one tfac or more, by their Bader charges. tfac is trifluoroacetylacetonate. Its own record lists a doubt.", "r²SCAN+rVV10": -2.42, "rev-vdW-DF2": -1.85, "RPBE": 0.42}], "agreement": {"margin": 0.03, "rev-vdW-DF2 against r²SCAN+rVV10": {"on_each_member's_sign": {"agree": 6, "disagree": 0}, "on_each_pair's_order": {"agree": 14, "disagree": 1}, "mean_difference": 0.493, "mean_absolute_difference_as_percent_of_the_mean_size": 24.5, "mean_absolute_difference_in_changes_between_members_as_percent_of_their_mean_size": 43.1}, "RPBE against r²SCAN+rVV10": {"on_each_member's_sign": {"agree": 3, "disagree": 3}, "on_each_pair's_order": {"agree": 5, "disagree": 10}, "mean_difference": 2.38, "mean_absolute_difference_as_percent_of_the_mean_size": 118.4, "mean_absolute_difference_in_changes_between_members_as_percent_of_their_mean_size": 220.0}}}, {"quantity": "the energy for the atom to leave with its ligands, in eV", "methods_and_checks": ["A model of a step in thermal atomic layer etching. Materials and reagents are varied systematically, so this pair needn't be a known or workable etch. Each value is the energy of its equation's right side less the left, so a large positive one is a very unfavourable step. What isn't in square brackets is a gas. Each gas is the one written molecule, though some would condense or form dimers, as those of Al and Ga do strongly. Plane-wave PAW DFT, with no zero-point terms. Learned potentials proposed the structures, r²SCAN+rVV10 converged them, and any other method is a single point on those. RPBE has no dispersion term, so can put a state that dispersion binds, as it does a large adsorbed molecule, far too high. This sort of step hasn't been checked against measurements on surfaces."], "members": [{"member": "CH₃COO", "note": "[Co with 2 CH₃COO] → [flat surface] + Co(CH₃COO)₂. In r²SCAN+rVV10 another spin of Co(CH₃COO)₂ lies within 0.3 eV, which the other methods didn't calculate and may prefer.", "r²SCAN+rVV10": 3.81, "rev-vdW-DF2": 3.29, "RPBE": 1.41}, {"member": "HCOO", "note": "[Co with 2 HCOO] → [flat surface] + Co(HCOO)₂. By a learned potential, the surface with 2 HCOO on its Co atom is metastable by about 1.9 eV. RPBE is less sure here.", "r²SCAN+rVV10": 3.68, "rev-vdW-DF2": 3.26, "RPBE": 1.64}, {"member": "Me₂amd", "note": "[Co with 2 Me₂amd] → [flat surface] + Co(Me₂amd)₂. In r²SCAN+rVV10 another spin of Co(Me₂amd)₂ lies within 0.3 eV, which the other methods didn't calculate and may prefer. By a learned potential, the surface with 2 Me₂amd on its Co atom is metastable by about 0.6 eV.", "r²SCAN+rVV10": 4.29, "rev-vdW-DF2": 3.71, "RPBE": 1.07}, {"member": "acac", "note": "[Co with 2 acac] → [flat surface] + Co(acac)₂. A ligand's carbon atoms bond to the terrace. The surface has reduced one acac or more, by their Bader charges. In r²SCAN+rVV10 another spin of Co(acac)₂ lies within 0.3 eV, which the other methods didn't calculate and may prefer. By a learned potential, the surface with 2 acac on its Co atom is metastable by about 0.9 eV. Its own record lists a doubt.", "r²SCAN+rVV10": 3.36, "rev-vdW-DF2": 2.76, "RPBE": -1.31}, {"member": "hfac", "note": "[Co with 2 hfac] → [flat surface] + Co(hfac)₂. A ligand's carbon atoms bond to the terrace. The surface has reduced one hfac or more, by their Bader charges. In r²SCAN+rVV10 another spin of Co(hfac)₂ lies within 0.3 eV, which the other methods didn't calculate and may prefer. Its own record lists a doubt.", "r²SCAN+rVV10": 4.26, "rev-vdW-DF2": 3.21, "RPBE": -1.51}, {"member": "tfac", "note": "[Co with 2 tfac] → [flat surface] + Co(tfac)₂. A ligand's carbon atoms bond to the terrace. The surface has reduced one tfac or more, by their Bader charges. In r²SCAN+rVV10 another spin of Co(tfac)₂ lies within 0.3 eV, which the other methods didn't calculate and may prefer. Its own record lists a doubt.", "r²SCAN+rVV10": 3.8, "rev-vdW-DF2": 2.98, "RPBE": -1.35}], "agreement": {"margin": 0.03, "all methods but RPBE": {"on_each_member's_sign": {"agree": 6, "disagree": 0}, "on_each_pair's_order": {"agree": 9, "disagree": 3, "too_close_to_tell": 3}}, "all methods": {"on_each_member's_sign": {"agree": 3, "disagree": 3}, "on_each_pair's_order": {"agree": 4, "disagree": 9, "too_close_to_tell": 2}}, "rev-vdW-DF2 against r²SCAN+rVV10": {"on_each_member's_sign": {"agree": 6, "disagree": 0}, "on_each_pair's_order": {"agree": 9, "disagree": 3, "too_close_to_tell": 3}, "mean_difference": -0.665, "mean_absolute_difference_as_percent_of_the_mean_size": 17.2, "mean_absolute_difference_in_changes_between_members_as_percent_of_their_mean_size": 63.6}, "RPBE against r²SCAN+rVV10": {"on_each_member's_sign": {"agree": 3, "disagree": 3}, "on_each_pair's_order": {"agree": 4, "disagree": 9, "too_close_to_tell": 2}, "mean_difference": -3.88, "mean_absolute_difference_as_percent_of_the_mean_size": 100.2, "mean_absolute_difference_in_changes_between_members_as_percent_of_their_mean_size": 443.0}}}, {"quantity": "the energy of the whole removal from this site, in eV", "methods_and_checks": ["A model of a step in thermal atomic layer etching. Materials and reagents are varied systematically, so this pair needn't be a known or workable etch. Each value is the energy of its equation's right side less the left, so a large positive one is a very unfavourable step. What isn't in square brackets is a gas. Each gas is the one written molecule, though some would condense or form dimers, as those of Al and Ga do strongly. Plane-wave PAW DFT, with no zero-point terms. Learned potentials proposed the structures, r²SCAN+rVV10 converged them, and any other method is a single point on those. RPBE has no dispersion term, so can put a state that dispersion binds, as it does a large adsorbed molecule, far too high. This sort of step hasn't been checked against measurements on surfaces."], "members": [{"member": "CH₃COO", "note": "[surface] + 2 CH₃COOH → [flat surface] + Co(CH₃COO)₂ + H₂. In r²SCAN+rVV10 another spin of Co(CH₃COO)₂ lies within 0.3 eV, which the other methods didn't calculate and may prefer.", "r²SCAN+rVV10": 0.31, "rev-vdW-DF2": 0.84, "RPBE": 0.68}, {"member": "HCOO", "note": "[surface] + 2 HCOOH → [flat surface] + Co(HCOO)₂ + H₂. RPBE is less sure here.", "r²SCAN+rVV10": 0.42, "rev-vdW-DF2": 0.97, "RPBE": 0.79}, {"member": "Me₂amd", "note": "[surface] + 2 H(Me₂amd) → [flat surface] + Co(Me₂amd)₂ + H₂. In r²SCAN+rVV10 another spin of Co(Me₂amd)₂ lies within 0.3 eV, which the other methods didn't calculate and may prefer.", "r²SCAN+rVV10": 0.67, "rev-vdW-DF2": 0.49, "RPBE": 0.75}, {"member": "acac", "note": "[surface] + 2 Hacac → [flat surface] + Co(acac)₂ + H₂. In r²SCAN+rVV10 another spin of Co(acac)₂ lies within 0.3 eV, which the other methods didn't calculate and may prefer. Its own record lists a doubt.", "r²SCAN+rVV10": -0.52, "rev-vdW-DF2": 0.07, "RPBE": 0.0}, {"member": "hfac", "note": "[surface] + 2 Hhfac → [flat surface] + Co(hfac)₂ + H₂. In r²SCAN+rVV10 another spin of Co(hfac)₂ lies within 0.3 eV, which the other methods didn't calculate and may prefer. Its own record lists a doubt.", "r²SCAN+rVV10": -0.79, "rev-vdW-DF2": -0.19, "RPBE": -0.23}, {"member": "tfac", "note": "[surface] + 2 Htfac → [flat surface] + Co(tfac)₂ + H₂. In r²SCAN+rVV10 another spin of Co(tfac)₂ lies within 0.3 eV, which the other methods didn't calculate and may prefer. Its own record lists a doubt.", "r²SCAN+rVV10": -0.61, "rev-vdW-DF2": -0.01, "RPBE": -0.06}], "agreement": {"margin": 0.03, "all methods but RPBE": {"on_each_member's_sign": {"agree": 4, "disagree": 1, "too_close_to_tell": 1}, "on_each_pair's_order": {"agree": 13, "disagree": 2}}, "all methods": {"on_each_member's_sign": {"agree": 4, "disagree": 1, "too_close_to_tell": 1}, "on_each_pair's_order": {"agree": 13, "disagree": 2}}, "rev-vdW-DF2 against r²SCAN+rVV10": {"on_each_member's_sign": {"agree": 4, "disagree": 1, "too_close_to_tell": 1}, "on_each_pair's_order": {"agree": 13, "disagree": 2}, "mean_difference": 0.448, "mean_absolute_difference_as_percent_of_the_mean_size": 91.9, "mean_absolute_difference_in_changes_between_members_as_percent_of_their_mean_size": 37.0}, "RPBE against r²SCAN+rVV10": {"on_each_member's_sign": {"agree": 5, "disagree": 0, "too_close_to_tell": 1}, "on_each_pair's_order": {"agree": 14, "disagree": 1}, "mean_difference": 0.408, "mean_absolute_difference_as_percent_of_the_mean_size": 73.8, "mean_absolute_difference_in_changes_between_members_as_percent_of_their_mean_size": 27.5}}}, {"quantity": "the energy of the whole removal from the bulk crystal, in eV", "methods_and_checks": ["A model of a step in thermal atomic layer etching. Materials and reagents are varied systematically, so this pair needn't be a known or workable etch. Each value is the energy of its equation's right side less the left, so a large positive one is a very unfavourable step. What isn't in square brackets is a gas. Each gas is the one written molecule, though some would condense or form dimers, as those of Al and Ga do strongly. Plane-wave PAW DFT, with no zero-point terms. Learned potentials proposed the structures, r²SCAN+rVV10 converged them, and any other method is a single point on those. RPBE has no dispersion term, so can put a state that dispersion binds, as it does a large adsorbed molecule, far too high. This sort of step hasn't been checked against measurements on surfaces."], "members": [{"member": "CH₃COO", "note": "[Co's share of the crystal] + 2 CH₃COOH → Co(CH₃COO)₂ + H₂. In r²SCAN+rVV10 another spin of Co(CH₃COO)₂ lies within 0.3 eV, which the other methods didn't calculate and may prefer.", "r²SCAN+rVV10": 1.16, "rev-vdW-DF2": 1.91, "RPBE": 1.52}, {"member": "HCOO", "note": "[Co's share of the crystal] + 2 HCOOH → Co(HCOO)₂ + H₂. RPBE is less sure here.", "r²SCAN+rVV10": 1.28, "rev-vdW-DF2": 2.04, "RPBE": 1.63}, {"member": "Me₂amd", "note": "[Co's share of the crystal] + 2 H(Me₂amd) → Co(Me₂amd)₂ + H₂. In r²SCAN+rVV10 another spin of Co(Me₂amd)₂ lies within 0.3 eV, which the other methods didn't calculate and may prefer.", "r²SCAN+rVV10": 1.53, "rev-vdW-DF2": 1.57, "RPBE": 1.6}, {"member": "acac", "note": "[Co's share of the crystal] + 2 Hacac → Co(acac)₂ + H₂. In r²SCAN+rVV10 another spin of Co(acac)₂ lies within 0.3 eV, which the other methods didn't calculate and may prefer. Its own record lists a doubt.", "r²SCAN+rVV10": 0.33, "rev-vdW-DF2": 1.15, "RPBE": 0.84}, {"member": "hfac", "note": "[Co's share of the crystal] + 2 Hhfac → Co(hfac)₂ + H₂. In r²SCAN+rVV10 another spin of Co(hfac)₂ lies within 0.3 eV, which the other methods didn't calculate and may prefer. Its own record lists a doubt.", "r²SCAN+rVV10": 0.06, "rev-vdW-DF2": 0.89, "RPBE": 0.62}, {"member": "tfac", "note": "[Co's share of the crystal] + 2 Htfac → Co(tfac)₂ + H₂. In r²SCAN+rVV10 another spin of Co(tfac)₂ lies within 0.3 eV, which the other methods didn't calculate and may prefer. Its own record lists a doubt.", "r²SCAN+rVV10": 0.25, "rev-vdW-DF2": 1.07, "RPBE": 0.78}], "agreement": {"margin": 0.03, "all methods but RPBE": {"on_each_member's_sign": {"agree": 6, "disagree": 0}, "on_each_pair's_order": {"agree": 13, "disagree": 2}}, "all methods": {"on_each_member's_sign": {"agree": 6, "disagree": 0}, "on_each_pair's_order": {"agree": 13, "disagree": 2}}, "rev-vdW-DF2 against r²SCAN+rVV10": {"on_each_member's_sign": {"agree": 6, "disagree": 0}, "on_each_pair's_order": {"agree": 13, "disagree": 2}, "mean_difference": 0.67, "mean_absolute_difference_as_percent_of_the_mean_size": 87.2, "mean_absolute_difference_in_changes_between_members_as_percent_of_their_mean_size": 37.4}, "RPBE against r²SCAN+rVV10": {"on_each_member's_sign": {"agree": 6, "disagree": 0}, "on_each_pair's_order": {"agree": 14, "disagree": 0, "too_close_to_tell": 1}, "mean_difference": 0.397, "mean_absolute_difference_as_percent_of_the_mean_size": 51.6, "mean_absolute_difference_in_changes_between_members_as_percent_of_their_mean_size": 27.9}}}]}